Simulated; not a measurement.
{"series": "Adsorption of BCl3 on layered materials", "what_changes": "the material", "about": "These values are gathered from the members' own records, and the series may have further members that aren't given here. A pair of members is compared in the methods that have both. The methods disagree on it if two put it in opposite orders, each by more than any stated margin, and it's otherwise too close to tell if one is within that margin. Signs are counted likewise. A percentage is null where the mean size is within the margin. Agreement between methods doesn't show that they're right.", "quantities": [{"quantity": "adsorption energy, in eV", "methods_and_checks": ["Plane-wave PAW DFT, with one adsorbate in a periodic slab's cell. A learned potential proposed the poses, r²SCAN+rVV10 relaxed the best, and the other functionals took its lowest structure, which they relaxed again on metals and left as it was elsewhere, so another form may be lower in them. Each value is for the lowest structure found in which the adsorbate stays whole, counted from the clean slab and the free adsorbate, and is negative for binding. A member that reacted in every start, or in effect in its lowest structure, is missing. Reactions weren't searched for and no barrier was calculated, so a member with no remark on a lower product may be only metastable too. Members can also differ in their cell, as each one's coverage shows, and unlike surfaces in their slab's thickness and in how fully they're ended."], "members": [{"member": "a free sheet of graphene", "note": "0.8 per nm²; no bond to the surface; its class is unchecked against measurements", "r²SCAN+rVV10": -0.38, "rev-vdW-DF2": -0.37, "RPBE-D3": -0.34}, {"member": "graphite(0001)", "note": "0.8 per nm²; no bond to the surface; its class is unchecked against measurements", "r²SCAN+rVV10": -0.42, "rev-vdW-DF2": -0.4, "RPBE-D3": -0.37}, {"member": "a free monolayer of h-BN", "note": "0.7 per nm²; no bond to the surface; its class is unchecked against measurements", "r²SCAN+rVV10": -0.36, "rev-vdW-DF2": -0.34, "RPBE-D3": -0.31, "HSE06-D3": -0.39, "ωB97M-V": -0.42}, {"member": "a free monolayer of MoS₂", "note": "0.7 per nm²; no bond to the surface; its class is unchecked against measurements", "r²SCAN+rVV10": -0.36, "rev-vdW-DF2": -0.35, "RPBE-D3": -0.38, "HSE06-D3": -0.54, "ωB97M-V": -0.44}, {"member": "a free monolayer of MoSe₂", "note": "0.7 per nm²; no bond to the surface; its class is unchecked against measurements", "r²SCAN+rVV10": -0.36, "rev-vdW-DF2": -0.34, "RPBE-D3": -0.4, "HSE06-D3": -0.56, "ωB97M-V": -0.44}, {"member": "a free monolayer of WS₂", "note": "0.7 per nm²; no bond to the surface; its class is unchecked against measurements", "r²SCAN+rVV10": -0.36, "rev-vdW-DF2": -0.34, "RPBE-D3": -0.39, "HSE06-D3": -0.56, "ωB97M-V": -0.44}, {"member": "a free monolayer of WSe₂", "note": "0.7 per nm²; no bond to the surface; its class is unchecked against measurements", "r²SCAN+rVV10": -0.36, "rev-vdW-DF2": -0.34, "RPBE-D3": -0.41, "HSE06-D3": -0.59, "ωB97M-V": -0.45}], "agreement": {"margin": 0.05, "all methods": {"on_each_member's_sign": {"agree": 7, "disagree": 0}, "on_each_pair's_order": {"agree": 1, "disagree": 0, "too_close_to_tell": 20}}, "rev-vdW-DF2 against r²SCAN+rVV10": {"on_each_member's_sign": {"agree": 7, "disagree": 0}, "on_each_pair's_order": {"agree": 4, "disagree": 0, "too_close_to_tell": 17}, "mean_difference": 0.0171, "mean_absolute_difference_as_percent_of_the_mean_size": 4.6, "mean_absolute_difference_in_changes_between_members_as_percent_of_their_mean_size": null}, "RPBE-D3 against r²SCAN+rVV10": {"on_each_member's_sign": {"agree": 7, "disagree": 0}, "on_each_pair's_order": {"agree": 1, "disagree": 0, "too_close_to_tell": 20}, "mean_difference": 0.0, "mean_absolute_difference_as_percent_of_the_mean_size": 10.8, "mean_absolute_difference_in_changes_between_members_as_percent_of_their_mean_size": null}, "HSE06-D3 against r²SCAN+rVV10": {"on_each_member's_sign": {"agree": 5, "disagree": 0}, "on_each_pair's_order": {"agree": 0, "disagree": 0, "too_close_to_tell": 10}, "mean_difference": -0.168, "mean_absolute_difference_as_percent_of_the_mean_size": 46.7, "mean_absolute_difference_in_changes_between_members_as_percent_of_their_mean_size": null}, "ωB97M-V against r²SCAN+rVV10": {"on_each_member's_sign": {"agree": 5, "disagree": 0}, "on_each_pair's_order": {"agree": 0, "disagree": 0, "too_close_to_tell": 10}, "mean_difference": -0.078, "mean_absolute_difference_as_percent_of_the_mean_size": 21.7, "mean_absolute_difference_in_changes_between_members_as_percent_of_their_mean_size": null}}}]}